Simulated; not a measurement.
{"formula": "Ti2Mn12P7", "space_group": "P-6", "property": "orbital make-up of the electronic states", "method": {"name": "r²SCAN, with Löwdin's projections of the states", "program": "our DFT code", "known_error": "In our tests on 61 crystals, our DFT code and VASP agreed within 0.05 eV on a centre and 1 point on a share nine times in ten, but another choice of orbitals often changes a share by 10 to 60% of itself, and typically moves a centre by 0.1 eV, or by 0.3 for an early metal's d and 0.7 for a metal's p."}, "notes": ["Our DFT code projects the states on free atoms' orbitals, made orthogonal by Löwdin's method, and our own script averages over energy, so counts and shares are approximate.", "A shell's centre is the mean energy of the middle 80% of its filled states, over all its element's atoms, and its marks are the means around their 10% and 90% points. Its count includes its share of the bonds, so a formally empty shell has one too.", "Energies are from the Fermi level, and states are counted down to −12 eV, or −17 for Ti 3d and P 3p. A shell may have gaps between its marks, so its centre is a mean and needn't be a level. Weight in a distant band can pull a mark far out, and the centre too.", "Densities of states are of both spins, and are converged to about 5%, except beside narrow peaks and in dips. Those at the Fermi level are averaged over about 0.1 eV, so beside a steep edge they take in its tail.", "The rest of the states lies in shells that aren't named, such as most elements' outer s, or in no orbital, as between the atoms. Most metals' empty p shells aren't projected on, so their neighbours' counts and shares take in part of that weight.", "The remaining notes are on the crystal's structure and ground state.", "r²SCAN can give a metal moments that are too large, or that the real one lacks, and can choose the wrong order.", "r²SCAN's large moments on Mn made several metals' volumes over 5% too large in our tests."], "caution": "The crystal's structure or ground state is in some doubt; see the notes after the results.", "structure": {"cell": {"a": 9.387, "c": 3.443}, "sites": [["Ti", "1a", 0, 0, 0], ["Ti", "1d", "1/3", "2/3", 0.5], ["Mn", "3j", 0.0997, 0.3837, 0], ["Mn", "3j", 0.3879, 0.2209, 0], ["Mn", "3k", 0.0557, 0.7687, 0.5], ["Mn", "3k", 0.5265, 0.0974, 0.5], ["P", "1e", "2/3", "1/3", 0], ["P", "3j", 0.0928, 0.6219, 0], ["P", "3k", 0.2377, 0.0439, 0.5]], "relaxed_in": "r²SCAN", "starting_structure": "a guess, made by putting other elements into another crystal's structure, and relaxing or resizing it with learned potentials"}, "values": {"filled_shells": {"Ti 3d": {"electrons_per_atom": 3.0, "centre_eV": -2.26, "lower_mark_eV": -6.3, "upper_mark_eV": -0.3}, "Mn 3d": {"electrons_per_atom": 5.9, "centre_eV": -2.53, "lower_mark_eV": -5.2, "upper_mark_eV": -0.7}, "P 3p": {"electrons_per_atom": 3.9, "centre_eV": -5.19, "lower_mark_eV": -7.0, "upper_mark_eV": -2.3}}, "states_at_the_fermi_level_per_eV_per_atom": 0.58, "mean_states_per_eV_per_atom_in_ranges_from_the_fermi_level": {"−1.5 to 0 eV": 0.77, "−0.3 to 0 eV": 0.59, "0 to 0.3 eV": 0.49, "0 to 1.5 eV": 0.74}, "shares_at_the_fermi_level_percent": {"Mn 3d": 68, "Ti 3d": 19, "P 3p": 7, "the rest": 7}, "states_at_the_fermi_level_per_eV_per_atom_of_its_element": {"Ti 3d": 1.12, "Mn 3d": 0.68, "P 3p": 0.12}}, "ground_state": {"method": "r²SCAN", "program": "our DFT code", "energy_above_hull_meV_per_atom": 44, "magnetic_order": "antiferromagnetic"}, "notes_on_the_results": {"notes": ["Within 1.5 eV of the Fermi level the density of states, per eV and atom and averaged over about 0.1 eV, is highest (1.23) at −1.45 eV. Within 1.5 eV of the Fermi level it is lowest (0.43) at +0.25 eV.", "The remaining notes are on the crystal's structure and ground state.", "A non-collinear magnetic order, of which none was calculated, is likely to be lower.", "In its magnetic order, a distortion strains the crystal by up to 0.5% and shifts atoms by up to 0.08 Å, which is averaged out in the structure that is given."]}, "run_times": {"this_property": ["Our DFT code, r²SCAN single point with density of states (42 atoms, 120 k-points, 532-point k-mesh for the density of states, spin-polarised): 13 min on 16 vCPUs (AMD EPYC)."]}}